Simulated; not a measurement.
{"formula": "GdBiO4", "space_group": "P2_1/c", "property": "surface energy and band edges", "of": {"face": "(0 0 1)", "terminations": ["GdO, with O at 0.41 Å beneath it as cut", "O, with O at 1.12 Å beneath it as cut"]}, "method": {"name": "r²SCAN on a slab", "program": "dft"}, "notes": ["The cut breaks 11.7 Gd–O (2.29 to 2.56 Å) and 4.7 Bi–O (2.09 to 2.14 Å) bonds per nm², for the two new faces together.", "The slab's two sides differ, so its energy and stress are their means, and any pair of numbers is in the order of the terminations.", "The slab is bare and stoichiometric. A learned potential (PET-OMat, with Tb for Gd) chose its cut.", "The values leave out spin–orbit coupling.", "The remaining notes are on the crystal's structure and ground state.", "The gap in r²SCAN is typically 20 to 30% too narrow, by our tests.", "r²SCAN can choose the wrong magnetic order, or give one to a crystal that really has none."], "caution": "Some of these results are doubtful; see the notes after them.", "structure": {"cell": {"a": 7.776, "b": 5.505, "c": 7.778, "beta": 96.8}, "sites": [["Gd", "4e", 0.1356, 0.2311, 0.3881], ["Bi", "4e", 0.3392, 0.7276, 0.182], ["O", "4e", 0.1109, 0.5083, 0.1664], ["O", "4e", 0.1625, 0.0006, 0.115], ["O", "4e", 0.3301, 0.6007, 0.9272], ["O", "4e", 0.4214, 0.0987, 0.8188]], "relaxed_in": "r²SCAN", "starting_structure": "a guess, made by putting other elements into another crystal's structure, and relaxing or resizing it with learned potentials", "slab": {"atoms": 72, "thickness_A": 23.2, "surface_cell": {"a": 5.5, "b": 7.78, "gamma": 90.0}}}, "values": {"mean_surface_energy_J_per_m2": null, "ionisation_energy_eV": null, "electron_affinity_eV": null}, "ground_state": {"method": "r²SCAN", "program": "dft", "energy_above_hull_meV_per_atom": 0, "magnetic_order": "antiferromagnetic", "kind_of_order_is_decided_in_this_method": false}, "notes_on_the_results": {"notes": ["As cut, the slab has an electric field inside, from a polar cut or from charge that passes between its sides, and it wasn't relaxed. Another termination of this face needn't have one. Such a field tilts a slab's levels, and makes its energy depend on its thickness. So its figures are unreliable, and none is given as a value.", "The remaining notes are on the crystal's structure and ground state.", "An estimate puts this formula's other structure higher. It rests on a stored DFT result in the DFT code's r²SCAN+rVV10, shifted by a fit to the scale of the DFT code's r²SCAN. Only the shift depends on a structure that a learned potential relaxed.", "The magnetic order is undecided, since the lowest states are too close to rank with confidence."], "on_the_method": {"known_error": "None applies, since it gives no value."}}, "run_times": {"this_property": ["The learned potential PET-OMat, first guess at the structure, which DFT may not use (24 atoms): 10 s on 4 vCPUs (AMD EPYC).", "The learned potential PET-OMat, screening and relaxations of candidate slabs, 4 runs (at most 96 atoms): from 93 s (1 face) to 11 min (13 faces) on 16 vCPUs, summing to 18 min.", "r²SCAN relaxation in a fixed cell, 6 runs (spin-polarised, cell with vacuum): from 68 s (48 atoms, 9 k-points, 5 steps) to 10 min (144 atoms, 6 k-points, 8 steps) on 16 vCPUs (AMD EPYC), summing to 30 min.", "r²SCAN single point, 19 runs (spin-polarised): from 20 s (24 atoms, 48 k-points) to 16 min (72 atoms, 70 k-points, cell with vacuum) on 16 vCPUs (AMD EPYC), summing to 65 min.", "r²SCAN single point (144 atoms, 40 k-points, spin-polarised, cell with vacuum): 31 min on 32 vCPUs (Intel Xeon).", "r²SCAN single point with band energies, 3 runs (spin-polarised, cell with vacuum): from 4.6 min (72 atoms, 18 k-points, bands at 22 k-points) to 16 min (144 atoms, 12 k-points, bands at 17 k-points) on 16 vCPUs (AMD EPYC), summing to 27 min.", "r²SCAN single point with band energies (24 atoms, 24 k-points, bands at 1 k-point, spin-polarised): 37 s on 4 vCPUs (AMD EPYC).", "HSE06 single point with band energies (24 atoms, 24 k-points, bands at 1 k-point, spin-polarised): 64 s on 16 vCPUs (AMD EPYC).", "HSE06 single point (96 atoms, 6 k-points, spin-polarised, cell with vacuum): 9.6 min on 32 vCPUs (AMD EPYC).", "HSE06 single point, 2 runs (48 atoms, spin-polarised, cell with vacuum): 3.8 min (9 k-points) and 5.2 min (6 k-points) on 16 vCPUs (AMD EPYC).", "Together these used 62 vCPU-hours.", "These runs were for 5 cuts of its faces together."]}}